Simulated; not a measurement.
{"property": "core-level binding energies and their shifts (XPS)", "surface": "amorphous Si₃N₄ with 4.3 NH₂ and 4.3 NH per nm²", "species": "O3 (ozone), after a reaction on the surface. It is split into O2 (with no bond to the surface) and O (bonded to the surface's Si). Within the adsorbate 1 O–O bond opened. Within the slab 1 Si–N bond opened.", "series": ["Core levels of the products of the adsorption of oxidants on amorphous Si₃N₄ with 4.3 NH₂ and 4.3 NH per nm², changing the oxidant", "Core levels of the products of the adsorption of O3 on NHx-ended silicon nitride, changing its form and face"], "method": "r²SCAN in VASP 6.6.1, with plane waves and PAW, as differences of total energies with and without a core hole.", "binding_energy_eV": null, "no_result": "With the species the slab's permittivity came out at 7.1, against the clean face's 4.1. So it has loose electrons, which our correction for the hole's images doesn't fit.", "run_times": ["the ground state of a slab in VASP, in PBEsol and then r²SCAN and then HSE06, with its answer to a field (108 atoms): 1,395 s on 16 vCPUs (Intel Xeon).", "a core hole of a slab in VASP, in PBEsol and then r²SCAN and then HSE06, 4 runs (108 atoms): 560 to 2,424 s each on 16 vCPUs (AMD EPYC, Intel Xeon).", "a core hole of a slab in VASP, in r²SCAN and then HSE06, 2 runs (108 atoms): 1,536 to 2,258 s each on 16 vCPUs (AMD EPYC)."]}